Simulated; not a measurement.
{"material": "P-6c2 BaTiSi₃O₉(0001) on Cmc2₁ K₂Se₃(110)", "family": "junctions of semiconductors and insulators", "design": {"substrate": "K2Se3", "film": "BaTiSi3O9", "fit": 1}, "method": "One abrupt interface between two stoichiometric slabs in vacuum, at 0 K, with the film strained to the substrate. Indices are on the axes of each space group's standard setting. Each crystal was relaxed beforehand in r²SCAN+rVV10 in VASP. The learned potential PET-MAD ranked its faces and endings, and with D3 chose the arrangement, and but for magnetic metals and some other magnets set the film's thinning and inner displacements and each slab's far face, which DFT holds as they are. r²SCAN+rVV10 in our DFT code (PAW, 480 eV, dipole correction) relaxed up to 6 Å on each side of the interface, and the same atoms of each slab alone, for up to three pairs of endings. The values are those of the pair with the highest work of separation less the cost of its two cuts, which is the potential's less what the bare slabs gain in DFT. Band edges are those of the unstrained bulk crystals in HSE06, plus any spin–orbit shift from r²SCAN in VASP, lined up by the atoms' potentials in each slab's middle, and followed to the interface along any field there.", "check_against_measurements": {"summary": "The valence offsets were compared with published measurements on 103 pairs, whatever face was measured, and the conduction offsets on 40, many of them derived from measured gaps. They were 0.91 and 0.93 eV off (root mean square). Half of the valence offsets were within 0.38 eV, but 19 missed by over 1 eV, and the worst by 3.9 eV. Sorted afterwards, those with a face that is said to be made neutral by a partly filled plane, or with a warning of a field, did no better than predicting no change, and those with a gap of over 6 eV were about 1.2 eV off. The work and the dipole are unchecked. About a fifth of the library was added after this comparison: most of its magnets, ordered alloys and semimetals, every crystal of over 24 atoms, and those with Pr, Nd or a noble gas.", "properties": {"valence offset": {"bar": "missed, with a mean error in a change of 0.92 eV, against a bar of 0.35 and 1.76 for predicting no change", "least_change_taken_as_resolved": "0.95 eV"}, "conduction offset": {"bar": "missed, with a mean error in a change of 0.70 eV, against a bar of 0.35 and 1.42 for predicting no change", "least_change_taken_as_resolved": "0.95 eV"}}}, "warnings": ["Only those faces of BaTiSi₃O₉ that have small cells were tried, so it may have one of lower energy.", "Nothing tests how far the two crystals would react in time, or whether this interface could be grown. Other faces, endings or oxygen contents can give very different values."], "caution": "Some of these results are doubtful; see the notes after them.", "substrate": {"formula": "K2Se3", "space_group": "Cmc2_1", "lattice_lengths_A": [7.626, 10.361, 7.578], "face": "(110)", "cells_in_the_ending": 1, "outer_planes_before_relaxing": "KSe, Se at 1.3 Å, KSe at 2.0 Å", "on_the_relaxed_bare_face": "each element's outermost atom lies at a depth of 0.0 Å for Se and 0.2 Å for K", "hse06_gap_eV": 1.48, "r2scan_rvv10_gap_without_spin_orbit_coupling_eV": 0.92, "spin_orbit_coupling_included": true, "bare_ionisation_energy_eV": 4.68, "bare_electron_affinity_eV": 3.2}, "film": {"formula": "BaTiSi3O9", "space_group": "P-6c2", "lattice_lengths_A": [6.63, 6.63, 9.784], "face": "(0001)", "cells_in_the_ending": 2, "outer_planes_before_relaxing": "O₃, Ba₂Ti₂ at 1.1 Å, O₆ at 2.2 Å", "on_the_relaxed_bare_face": "each element's outermost atom lies at a depth of 0.0 Å for O, 0.9 Å for Ba, 1.2 Å for Ti and 3.7 Å for Si", "note": "The lattice lengths are the unstrained crystal's, and the bare levels the strained film's.", "hse06_gap_eV": 5.07, "r2scan_rvv10_gap_without_spin_orbit_coupling_eV": 3.72, "spin_orbit_coupling_included": true, "bare_ionisation_energy_eV": 7.92, "bare_electron_affinity_eV": 2.85}, "fit": "4 cells of BaTiSi₃O₉(0001) on 3 of K₂Se₃(110), with [1-210] along [1-10], in 146.2 Å² and 344 atoms; the film is strained by −1.0% and −3.0% in the plane and +1.7% along its normal", "values": {"valence_offset_eV": -2.6, "conduction_offset_eV": 0.99, "work_of_separation_J_per_m2": 0.55, "shortest_distance_across_A": 2.48, "interface_dipole_eV": 0.63, "alignment": "straddling (type I), with the lower conduction edge in K₂Se₃ and the higher valence edge in K₂Se₃"}, "standard_errors": {"work_of_separation_J_per_m2": 0.06, "valence_offset_eV": 0.35, "conduction_offset_eV": 0.35, "interface_dipole_eV": 0.17, "shortest_distance_across_A": 0.31}, "definitions": {"valence_offset_eV": "The film's valence edge less the substrate's.", "conduction_offset_eV": "The film's conduction edge less the substrate's.", "work_of_separation_J_per_m2": "The energy to part the interface into two relaxed slabs, with the film still strained.", "shortest_distance_across_A": "The shortest distance between an atom of the substrate and one of the film.", "interface_dipole_eV": "How far joining raises the film's levels against the substrate's, from where a common vacuum level puts them.", "standard_errors": "Rough allowances for tied endings, a field in a slab, charge in r²SCAN's bands or a semimetal's gap on the k-mesh. They aren't statistical, and leave out the method's own error."}, "search": ["the learned potential PET-MAD, with D3's dispersion, relaxed 64 placings of 2 pairs of endings, and has a work of separation of 0.60 J/m² for this one", "K₂Se₃ ends, before relaxing and in one cell of its face, in KSe, Se at 1.3 Å, KSe at 2.0 Å", "BaTiSi₃O₉(0001) is made neutral by a partly filled outer plane, and ends, before relaxing and in 2 cells of its face, in O₃, Ba₂Ti₂ at 1.1 Å, O₆ at 2.2 Å"], "other_endings": ["in the same DFT with BaTiSi₃O₉ ending in O₃, Si₆O₆ at 1.3 Å, O₆ at 2.7 Å, which ranks 0.13 J/m² behind: valence offset −3.30 eV, conduction offset +0.29 eV, dipole +0.29 eV and work of separation 0.43 J/m², with a bare ionisation energy of 8.27 eV for BaTiSi₃O₉ and O–Se nearest across (its joined cell's furthest atom, of O, moved 2.62 Å; less sure, for a rearranged joined cell, a rearranged bare slab and the start of a reaction or of mixing)", "another pair of endings ties with the first, in this ranking or in the potential's alone, so its values could have come first"], "bonding": "shortest distance across 2.48 Å (O–K, the film's atom first); contacts within 1.17 times their covalent radii and 0.7 Å of both atoms' shortest: O–K 5.5 per nm² at 2.48–3.08 Å, Ti–Se 1.4 per nm² at 2.66–2.75 Å, Ba–Se 3.4 per nm² at 3.25–3.87 Å", "structure": {"cell_A": [[6.432, 0.0, 0.0], [0.0, 22.735, 0.0], [0.0, 0.0, 57.6]], "symbols": "K Se Se K Se Se K Se Se K K Se Se K Se Se K Se Se K K Se Se K Se Se K Se Se K K Se Se K Se Se K Se Se K K Se Se K Se Se K Se Se K K Se Se K Se Se K Se Se K K Se Se K Se Se K Se Se K K Se Se K Se Se K Se Se K K Se Se K Se Se K Se Se K K Se Se K Se Se K Se Se K K Se Se K Se Se K Se Se K K Se Se K Se Se K Se Se K O O O Si Si Si O O O Si Si Si O O O O O O O O O Ba Ti Ba Ti O O O O O O Si Si Si O O O Si Si Si O O O O O O O O O Ba Ti Ba Ti O O O O O O Si Si Si O O O Si Si Si O O O O O O O O O Ba Ti Ba Ti O O O O O O Si Si Si O O O Si Si Si O O O O O O O O O Ba Ti Ba Ti O O O O O O Si Si Si O O O Si Si Si O O O O O O O O O Ba Ti Ba Ti O O O O O O Si Si Si O O O Si Si Si O O O O O O O O O Ba Ti Ba Ti O O O O O O Si Si Si O O O Si Si Si O O O O O O O O O Ba Ti Ba Ti O O O O O O Si Si Si O O O Si Si Si O O O O O O O O O Ba Ti Ba Ti O O O", "substrate_atoms": 120, "positions_from_the_learned_potential_A": [[5.59, 7.69, 6.98], [2.4, 0.72, 6.74], [1.26, 2.32, 8.05], [2.05, 5.76, 8.87], [5.32, 4.9, 8.83], [0.54, 1.14, 9.99], [3.79, 2.06, 10.01], [4.73, 6.29, 10.69], [3.18, 4.92, 11.91], [0.0, 3.77, 11.99], [1.39, 7.56, 13.01], [4.65, 1.13, 13.09], [3.11, 2.54, 14.28], [4.04, 5.9, 14.96], [0.87, 4.92, 15.05], [2.43, 1.13, 16.1], [5.7, 2.11, 16.18], [0.19, 6.33, 16.86], [5.09, 4.92, 18.05], [1.92, 3.77, 18.13], [3.3, 7.56, 19.15], [0.13, 1.13, 19.23], [5.03, 2.54, 20.42], [5.95, 5.9, 21.11], [2.78, 4.92, 21.19], [4.35, 1.13, 22.24], [1.18, 2.11, 22.32], [2.1, 6.33, 23.01], [0.57, 4.92, 24.19], [3.83, 3.77, 24.28], [5.13, 7.51, 25.31], [2.27, 1.05, 25.41], [0.83, 2.49, 26.67], [1.48, 5.85, 27.21], [4.76, 4.77, 27.36], [0.37, 1.27, 28.63], [3.59, 1.74, 28.74], [4.1, 6.21, 29.11], [2.98, 4.67, 30.63], [6.28, 4.02, 30.33], [5.59, 15.27, 6.98], [2.4, 8.3, 6.74], [1.26, 9.9, 8.05], [2.05, 13.34, 8.87], [5.32, 12.48, 8.83], [0.54, 8.72, 9.99], [3.79, 9.64, 10.01], [4.73, 13.87, 10.69], [3.18, 12.5, 11.91], [0.0, 11.35, 11.99], [1.39, 15.14, 13.01], [4.65, 8.71, 13.09], [3.11, 10.12, 14.28], [4.04, 13.48, 14.96], [0.87, 12.5, 15.05], [2.43, 8.71, 16.1], [5.7, 9.69, 16.18], [0.19, 13.91, 16.86], [5.09, 12.5, 18.05], [1.92, 11.35, 18.13], [3.3, 15.14, 19.15], [0.13, 8.71, 19.23], [5.03, 10.12, 20.42], [5.95, 13.48, 21.11], [2.78, 12.5, 21.19], [4.35, 8.71, 22.24], [1.18, 9.69, 22.32], [2.1, 13.91, 23.01], [0.57, 12.5, 24.19], [3.83, 11.35, 24.28], [5.34, 15.37, 25.18], [1.98, 8.68, 25.49], [0.35, 9.96, 26.69], [1.36, 13.57, 27.08], [4.57, 12.84, 26.93], [5.97, 8.49, 28.44], [2.6, 9.34, 29.35], [3.94, 14.09, 28.83], [2.5, 12.59, 29.99], [5.71, 11.59, 29.54], [5.59, 0.12, 6.98], [2.4, 15.88, 6.74], [1.26, 17.48, 8.05], [2.05, 20.92, 8.87], [5.32, 20.06, 8.83], [0.54, 16.29, 9.99], [3.79, 17.22, 10.01], [4.73, 21.44, 10.69], [3.18, 20.08, 11.91], [0.0, 18.93, 11.99], [1.39, 22.72, 13.01], [4.65, 16.29, 13.09], [3.11, 17.7, 14.28], [4.04, 21.05, 14.96], [0.87, 20.08, 15.05], [2.43, 16.29, 16.1], [5.7, 17.27, 16.18], [0.19, 21.49, 16.86], [5.09, 20.08, 18.05], [1.92, 18.93, 18.13], [3.3, 22.72, 19.15], [0.13, 16.29, 19.23], [5.03, 17.7, 20.42], [5.95, 21.05, 21.11], [2.78, 20.08, 21.19], [4.35, 16.29, 22.24], [1.18, 17.27, 22.32], [2.1, 21.49, 23.01], [0.57, 20.08, 24.19], [3.83, 18.93, 24.28], [5.46, 22.72, 25.47], [2.11, 16.4, 25.35], [0.63, 17.83, 26.6], [1.49, 20.97, 28.06], [4.74, 20.16, 27.63], [6.34, 16.34, 28.28], [3.26, 17.2, 28.55], [4.39, 20.85, 29.87], [2.72, 19.36, 30.71], [0.74, 15.46, 31.23], [3.74, 5.03, 50.86], [2.28, 7.05, 50.76], [1.08, 1.05, 50.72], [4.72, 21.74, 49.84], [2.81, 19.7, 50.01], [2.06, 22.69, 49.98], [4.34, 20.32, 50.44], [1.86, 21.08, 50.29], [3.73, 0.17, 50.32], [2.09, 5.33, 50.29], [0.53, 2.52, 49.99], [5.28, 4.98, 50.23], [1.8, 3.51, 50.11], [5.58, 3.32, 50.4], [0.36, 5.54, 50.65], [2.32, 5.45, 48.65], [5.03, 5.7, 48.74], [2.95, 8.05, 48.43], [5.87, 21.91, 48.82], [2.07, 0.3, 48.42], [6.41, 1.96, 48.55], [0.37, 19.24, 47.62], [3.57, 6.24, 47.54], [3.68, 2.62, 47.93], [0.43, 0.55, 47.37], [4.22, 4.77, 46.39], [2.05, 6.34, 46.31], [4.49, 7.51, 46.37], [0.99, 21.77, 46.36], [5.22, 0.6, 46.41], [1.31, 1.79, 46.32], [1.9, 21.73, 45.03], [4.07, 19.68, 45.03], [4.73, 22.6, 45.03], [2.52, 20.22, 45.03], [5.05, 21.0, 45.03], [3.11, 0.08, 45.03], [5.11, 4.68, 45.03], [0.85, 2.63, 45.03], [1.52, 5.55, 45.03], [5.74, 3.16, 45.03], [1.83, 3.95, 45.03], [6.33, 5.76, 45.03], [2.0, 6.26, 43.67], [4.42, 7.53, 43.68], [4.28, 4.78, 43.67], [5.22, 0.57, 43.67], [1.2, 1.84, 43.68], [1.06, 21.83, 43.67], [0.36, 19.46, 42.55], [3.57, 6.19, 42.55], [3.57, 2.41, 42.55], [0.36, 0.51, 42.55], [5.14, 6.26, 41.42], [2.73, 7.53, 41.42], [2.87, 4.78, 41.42], [1.92, 0.58, 41.42], [5.95, 1.85, 41.42], [6.08, 21.84, 41.42], [5.25, 21.73, 40.06], [3.08, 19.69, 40.06], [2.41, 22.6, 40.06], [4.62, 20.22, 40.06], [2.09, 21.0, 40.06], [4.03, 0.08, 40.06], [2.03, 4.68, 40.06], [6.29, 2.64, 40.06], [5.63, 5.55, 40.06], [1.41, 3.17, 40.06], [5.31, 3.95, 40.06], [0.82, 5.76, 40.06], [2.87, 4.78, 38.69], [5.14, 6.26, 38.7], [2.73, 7.53, 38.7], [6.08, 21.84, 38.69], [1.92, 0.57, 38.7], [5.95, 1.85, 38.7], [0.36, 19.47, 37.57], [3.57, 6.19, 37.57], [3.57, 2.41, 37.57], [0.36, 0.51, 37.57], [4.18, 4.76, 36.38], [2.0, 6.31, 36.41], [4.4, 7.49, 36.41], [1.1, 21.78, 36.54], [5.32, 0.61, 36.33], [1.18, 1.88, 36.37], [1.88, 21.75, 35.14], [4.06, 19.65, 35.03], [4.73, 22.54, 35.08], [2.53, 20.22, 35.01], [5.07, 20.94, 35.15], [3.13, 0.07, 35.25], [5.04, 4.74, 35.04], [0.79, 2.66, 35.03], [1.44, 5.58, 35.12], [5.66, 3.2, 34.99], [1.77, 4.0, 35.03], [6.27, 5.79, 35.18], [1.81, 6.3, 33.71], [4.47, 7.59, 33.69], [4.27, 4.93, 33.64], [4.99, 0.34, 33.59], [1.13, 1.96, 33.62], [0.99, 22.02, 33.86], [0.2, 20.11, 32.51], [3.31, 6.47, 32.66], [3.61, 2.47, 33.04], [0.05, 0.75, 32.47], [2.79, 7.65, 31.53], [5.57, 2.0, 31.6], [0.45, 22.29, 31.27], [3.74, 16.4, 50.86], [2.28, 18.41, 50.76], [1.08, 12.42, 50.72], [4.72, 10.37, 49.84], [2.81, 8.34, 50.01], [2.06, 11.32, 49.98], [4.34, 8.95, 50.44], [1.86, 9.71, 50.29], [3.73, 11.54, 50.32], [2.09, 16.7, 50.29], [0.53, 13.88, 49.99], [5.28, 16.35, 50.23], [1.8, 14.88, 50.11], [5.58, 14.69, 50.4], [0.36, 16.91, 50.65], [2.32, 16.82, 48.65], [5.03, 17.07, 48.74], [2.95, 19.42, 48.43], [5.87, 10.54, 48.82], [2.07, 11.67, 48.42], [6.41, 13.33, 48.55], [0.37, 7.88, 47.62], [3.57, 17.61, 47.54], [3.68, 13.99, 47.93], [0.43, 11.92, 47.37], [4.22, 16.14, 46.39], [2.05, 17.71, 46.31], [4.49, 18.88, 46.37], [0.99, 10.4, 46.36], [5.22, 11.97, 46.41], [1.31, 13.16, 46.32], [1.9, 10.37, 45.03], [4.07, 8.32, 45.03], [4.73, 11.23, 45.03], [2.52, 8.85, 45.03], [5.05, 9.63, 45.03], [3.11, 11.45, 45.03], [5.11, 16.05, 45.03], [0.85, 14.0, 45.03], [1.52, 16.92, 45.03], [5.74, 14.53, 45.03], [1.83, 15.31, 45.03], [6.33, 17.13, 45.03], [2.0, 17.62, 43.67], [4.42, 18.89, 43.68], [4.28, 16.15, 43.67], [5.22, 11.94, 43.67], [1.2, 13.21, 43.68], [1.06, 10.47, 43.67], [0.36, 8.1, 42.55], [3.57, 17.56, 42.55], [3.57, 13.78, 42.55], [0.36, 11.87, 42.55], [5.14, 17.63, 41.42], [2.73, 18.9, 41.42], [2.87, 16.15, 41.42], [1.92, 11.94, 41.42], [5.95, 13.22, 41.42], [6.08, 10.47, 41.42], [5.25, 10.37, 40.06], [3.08, 8.32, 40.06], [2.41, 11.24, 40.06], [4.62, 8.85, 40.06], [2.09, 9.63, 40.06], [4.03, 11.44, 40.06], [2.03, 16.05, 40.06], [6.29, 14.0, 40.06], [5.63, 16.92, 40.06], [1.41, 14.53, 40.06], [5.31, 15.32, 40.06], [0.82, 17.13, 40.06], [2.87, 16.15, 38.69], [5.14, 17.62, 38.7], [2.73, 18.9, 38.7], [6.08, 10.47, 38.69], [1.92, 11.94, 38.7], [5.95, 13.21, 38.7], [0.36, 8.1, 37.57], [3.57, 17.56, 37.57], [3.57, 13.78, 37.57], [0.36, 11.88, 37.57], [4.3, 16.06, 36.52], [2.08, 17.69, 36.33], [4.42, 18.81, 36.36], [1.17, 10.4, 36.62], [5.36, 12.0, 36.33], [1.24, 13.22, 36.37], [1.93, 10.41, 35.22], [4.09, 8.34, 35.08], [4.78, 11.2, 35.07], [2.56, 8.88, 35.01], [5.11, 9.61, 35.16], [3.18, 11.44, 35.26], [5.13, 16.05, 35.17], [0.92, 14.01, 35.02], [1.48, 16.96, 35.06], [5.79, 14.56, 34.95], [1.85, 15.38, 35.06], [6.31, 17.16, 35.22], [1.79, 17.57, 33.57], [4.4, 18.95, 33.6], [4.29, 16.27, 33.81], [5.09, 11.77, 33.6], [1.34, 13.31, 33.63], [0.99, 10.64, 33.98], [0.47, 8.55, 32.66], [3.41, 17.5, 32.67], [3.81, 13.88, 32.69], [0.29, 12.0, 32.58], [3.32, 16.36, 31.39], [5.94, 13.24, 31.59], [0.66, 10.72, 31.4]], "relaxed_positions_A": [[5.59, 7.69, 6.98], [2.4, 0.72, 6.74], [1.26, 2.32, 8.05], [2.05, 5.76, 8.87], [5.32, 4.9, 8.83], [0.54, 1.14, 9.99], [3.79, 2.06, 10.01], [4.73, 6.29, 10.69], [3.18, 4.92, 11.91], [0.0, 3.77, 11.99], [1.39, 7.56, 13.01], [4.65, 1.13, 13.09], [3.11, 2.54, 14.28], [4.04, 5.9, 14.96], [0.87, 4.92, 15.05], [2.43, 1.13, 16.1], [5.7, 2.11, 16.18], [0.19, 6.33, 16.86], [5.09, 4.92, 18.05], [1.92, 3.77, 18.13], [3.3, 7.56, 19.15], [0.13, 1.13, 19.23], [5.03, 2.54, 20.42], [5.95, 5.9, 21.11], [2.78, 4.92, 21.19], [4.35, 1.13, 22.24], [1.18, 2.11, 22.32], [2.1, 6.33, 23.01], [0.57, 4.92, 24.19], [3.83, 3.77, 24.28], [5.16, 7.5, 25.27], [2.29, 1.06, 25.43], [0.86, 2.5, 26.7], [1.56, 5.83, 27.22], [4.83, 4.83, 27.37], [0.46, 1.24, 28.68], [3.67, 1.78, 28.6], [4.22, 6.36, 29.06], [3.03, 4.74, 30.62], [6.31, 4.0, 30.29], [5.59, 15.27, 6.98], [2.4, 8.3, 6.74], [1.26, 9.9, 8.05], [2.05, 13.34, 8.87], [5.32, 12.48, 8.83], [0.54, 8.72, 9.99], [3.79, 9.64, 10.01], [4.73, 13.87, 10.69], [3.18, 12.5, 11.91], [0.0, 11.35, 11.99], [1.39, 15.14, 13.01], [4.65, 8.71, 13.09], [3.11, 10.12, 14.28], [4.04, 13.48, 14.96], [0.87, 12.5, 15.05], [2.43, 8.71, 16.1], [5.7, 9.69, 16.18], [0.19, 13.91, 16.86], [5.09, 12.5, 18.05], [1.92, 11.35, 18.13], [3.3, 15.14, 19.15], [0.13, 8.71, 19.23], [5.03, 10.12, 20.42], [5.95, 13.48, 21.11], [2.78, 12.5, 21.19], [4.35, 8.71, 22.24], [1.18, 9.69, 22.32], [2.1, 13.91, 23.01], [0.57, 12.5, 24.19], [3.83, 11.35, 24.28], [5.32, 15.37, 25.17], [2.0, 8.69, 25.53], [0.36, 9.94, 26.7], [1.34, 13.64, 27.06], [4.54, 12.85, 26.93], [6.04, 8.44, 28.48], [2.6, 9.41, 29.43], [3.94, 14.12, 28.82], [2.44, 12.64, 29.98], [5.71, 11.62, 29.51], [5.59, 0.12, 6.98], [2.4, 15.88, 6.74], [1.26, 17.48, 8.05], [2.05, 20.92, 8.87], [5.32, 20.06, 8.83], [0.54, 16.29, 9.99], [3.79, 17.22, 10.01], [4.73, 21.44, 10.69], [3.18, 20.08, 11.91], [0.0, 18.93, 11.99], [1.39, 22.72, 13.01], [4.65, 16.29, 13.09], [3.11, 17.7, 14.28], [4.04, 21.05, 14.96], [0.87, 20.08, 15.05], [2.43, 16.29, 16.1], [5.7, 17.27, 16.18], [0.19, 21.49, 16.86], [5.09, 20.08, 18.05], [1.92, 18.93, 18.13], [3.3, 22.72, 19.15], [0.13, 16.29, 19.23], [5.03, 17.7, 20.42], [5.95, 21.05, 21.11], [2.78, 20.08, 21.19], [4.35, 16.29, 22.24], [1.18, 17.27, 22.32], [2.1, 21.49, 23.01], [0.57, 20.08, 24.19], [3.83, 18.93, 24.28], [5.51, 22.76, 25.42], [2.09, 16.41, 25.36], [0.58, 17.87, 26.55], [1.47, 20.97, 27.95], [4.7, 20.2, 27.58], [6.29, 16.41, 28.29], [3.18, 17.21, 28.49], [4.4, 20.93, 29.8], [2.85, 19.36, 30.74], [0.71, 15.38, 31.13], [3.73, 5.01, 50.85], [2.27, 7.02, 50.75], [1.07, 1.02, 50.71], [4.72, 21.71, 49.83], [2.8, 19.68, 50.0], [2.05, 22.66, 49.97], [4.33, 20.29, 50.43], [1.85, 21.05, 50.28], [3.72, 0.14, 50.31], [2.09, 5.3, 50.28], [0.52, 2.49, 49.98], [5.27, 4.95, 50.22], [1.79, 3.48, 50.1], [5.57, 3.29, 50.39], [0.35, 5.51, 50.64], [2.31, 5.42, 48.64], [5.02, 5.67, 48.73], [2.95, 8.02, 48.42], [5.86, 21.88, 48.81], [2.06, 0.27, 48.41], [6.4, 1.93, 48.54], [0.36, 19.22, 47.61], [3.56, 6.21, 47.53], [3.67, 2.59, 47.92], [0.42, 0.53, 47.36], [4.22, 4.74, 46.38], [2.04, 6.32, 46.3], [4.48, 7.48, 46.36], [0.98, 21.74, 46.35], [5.21, 0.57, 46.4], [1.3, 1.77, 46.31], [1.89, 21.71, 45.02], [4.06, 19.66, 45.02], [4.72, 22.57, 45.02], [2.51, 20.19, 45.02], [5.04, 20.97, 45.02], [3.1, 0.05, 45.02], [5.11, 4.65, 45.02], [0.84, 2.61, 45.02], [1.51, 5.52, 45.02], [5.73, 3.14, 45.02], [1.83, 3.92, 45.02], [6.32, 5.73, 45.02], [2.0, 6.23, 43.66], [4.41, 7.5, 43.67], [4.27, 4.76, 43.66], [5.21, 0.54, 43.66], [1.19, 1.81, 43.67], [1.05, 21.81, 43.66], [0.35, 19.44, 42.54], [3.56, 6.16, 42.54], [3.56, 2.39, 42.54], [0.35, 0.48, 42.54], [5.13, 6.23, 41.41], [2.72, 7.5, 41.41], [2.86, 4.76, 41.41], [1.92, 0.55, 41.41], [5.94, 1.82, 41.41], [6.08, 21.81, 41.41], [5.24, 21.71, 40.05], [3.07, 19.66, 40.05], [2.4, 22.58, 40.05], [4.62, 20.19, 40.05], [2.09, 20.97, 40.05], [4.02, 0.05, 40.05], [2.02, 4.65, 40.05], [6.29, 2.61, 40.05], [5.62, 5.53, 40.05], [1.4, 3.14, 40.05], [5.3, 3.92, 40.05], [0.81, 5.73, 40.05], [2.86, 4.76, 38.68], [5.13, 6.23, 38.69], [2.72, 7.5, 38.69], [6.08, 21.81, 38.68], [1.92, 0.54, 38.69], [5.94, 1.82, 38.69], [0.35, 19.44, 37.56], [3.56, 6.16, 37.56], [3.56, 2.39, 37.56], [0.35, 0.48, 37.56], [4.19, 4.73, 36.41], [2.0, 6.28, 36.41], [4.41, 7.47, 36.42], [1.08, 21.76, 36.55], [5.29, 0.59, 36.34], [1.17, 1.86, 36.4], [1.86, 21.72, 35.14], [4.05, 19.63, 35.04], [4.7, 22.52, 35.09], [2.51, 20.19, 35.04], [5.05, 20.93, 35.15], [3.1, 0.04, 35.27], [5.04, 4.7, 35.05], [0.79, 2.63, 35.04], [1.43, 5.56, 35.11], [5.66, 3.17, 35.0], [1.77, 3.97, 35.04], [6.26, 5.76, 35.19], [1.8, 6.3, 33.7], [4.46, 7.56, 33.7], [4.25, 4.9, 33.67], [4.97, 0.34, 33.6], [1.16, 1.89, 33.67], [0.97, 21.95, 33.86], [0.17, 20.07, 32.45], [3.3, 6.45, 32.64], [3.59, 2.47, 32.93], [0.06, 0.72, 32.5], [2.77, 7.7, 31.58], [5.64, 2.02, 31.65], [0.41, 22.27, 31.28], [3.73, 16.37, 50.85], [2.27, 18.38, 50.75], [1.07, 12.39, 50.71], [4.72, 10.35, 49.83], [2.8, 8.31, 50.0], [2.05, 11.3, 49.97], [4.33, 8.92, 50.43], [1.85, 9.69, 50.28], [3.72, 11.51, 50.31], [2.09, 16.67, 50.28], [0.52, 13.86, 49.98], [5.27, 16.32, 50.22], [1.79, 14.85, 50.1], [5.57, 14.66, 50.39], [0.35, 16.88, 50.64], [2.31, 16.79, 48.64], [5.02, 17.04, 48.73], [2.95, 19.39, 48.42], [5.86, 10.51, 48.81], [2.06, 11.64, 48.41], [6.4, 13.3, 48.54], [0.36, 7.85, 47.61], [3.56, 17.58, 47.53], [3.67, 13.96, 47.92], [0.42, 11.89, 47.36], [4.22, 16.11, 46.38], [2.04, 17.68, 46.3], [4.48, 18.85, 46.36], [0.98, 10.37, 46.35], [5.21, 11.94, 46.4], [1.3, 13.13, 46.31], [1.89, 10.34, 45.02], [4.06, 8.29, 45.02], [4.72, 11.21, 45.02], [2.51, 8.82, 45.02], [5.04, 9.6, 45.02], [3.1, 11.42, 45.02], [5.11, 16.02, 45.02], [0.84, 13.97, 45.02], [1.51, 16.89, 45.02], [5.73, 14.5, 45.02], [1.83, 15.29, 45.02], [6.32, 17.1, 45.02], [2.0, 17.59, 43.66], [4.41, 18.86, 43.67], [4.27, 16.12, 43.66], [5.21, 11.91, 43.66], [1.19, 13.18, 43.67], [1.05, 10.44, 43.66], [0.35, 8.07, 42.54], [3.56, 17.53, 42.54], [3.56, 13.75, 42.54], [0.35, 11.85, 42.54], [5.13, 17.6, 41.41], [2.72, 18.87, 41.41], [2.86, 16.12, 41.41], [1.92, 11.92, 41.41], [5.94, 13.19, 41.41], [6.08, 10.44, 41.41], [5.24, 10.34, 40.05], [3.07, 8.29, 40.05], [2.4, 11.21, 40.05], [4.62, 8.82, 40.05], [2.09, 9.6, 40.05], [4.02, 11.42, 40.05], [2.02, 16.02, 40.05], [6.29, 13.98, 40.05], [5.62, 16.89, 40.05], [1.4, 14.5, 40.05], [5.3, 15.29, 40.05], [0.81, 17.1, 40.05], [2.86, 16.12, 38.68], [5.13, 17.6, 38.69], [2.72, 18.87, 38.69], [6.08, 10.44, 38.68], [1.92, 11.91, 38.69], [5.94, 13.19, 38.69], [0.35, 8.07, 37.56], [3.56, 17.53, 37.56], [3.56, 13.75, 37.56], [0.35, 11.85, 37.56], [4.28, 16.04, 36.49], [2.07, 17.66, 36.35], [4.41, 18.81, 36.38], [1.14, 10.38, 36.6], [5.33, 11.97, 36.34], [1.22, 13.2, 36.39], [1.92, 10.36, 35.2], [4.09, 8.3, 35.09], [4.75, 11.18, 35.08], [2.55, 8.83, 35.06], [5.09, 9.58, 35.18], [3.15, 11.41, 35.26], [5.13, 16.03, 35.15], [0.91, 13.99, 35.03], [1.47, 16.93, 35.06], [5.78, 14.52, 34.97], [1.84, 15.35, 35.07], [6.31, 17.13, 35.23], [1.79, 17.56, 33.58], [4.41, 18.92, 33.64], [4.29, 16.24, 33.79], [5.07, 11.75, 33.61], [1.33, 13.26, 33.66], [0.99, 10.57, 33.95], [0.43, 8.49, 32.59], [3.4, 17.48, 32.66], [3.77, 13.87, 32.68], [0.26, 11.96, 32.58], [3.23, 16.32, 31.4], [5.93, 13.21, 31.61], [0.59, 10.68, 31.39]], "largest_force_eV_per_A": 0.055}, "notes_on_the_results": {"warnings": ["In the slab of BaTiSi₃O₉, the elements' potentials have shifted from the bulk's by amounts that differ by 0.40 eV, and their mean places its edges.", "BaTiSi₃O₉'s bare levels, and so the dipole, are those of its partly filled plane, and may be far from a real surface's. So may the line-up, where the crystals hardly bond.", "The joined cell has rearranged, moving an atom of K in K₂Se₃ by 3.9 Å and an atom of O in BaTiSi₃O₉ by 2.9 Å, and another search could end elsewhere.", "Alone, the slab of BaTiSi₃O₉ has rearranged, moving an atom of O by 1.3 Å. Its bare levels are that slab's, and the work is measured against it."]}, "run_times": ["structure search with the learned potential PET-MAD and D3 (344 atoms): 1,640 s on 16 vCPUs (Intel Xeon).", "r²SCAN+rVV10 potentials and edges of a bulk crystal in our DFT code, 2 runs (10 to 28 atoms): 8 to 14 s each on 16 vCPUs (AMD EPYC).", "HSE06 band edges of a bulk crystal in our DFT code (10 atoms): 18 s on 16 vCPUs (AMD EPYC).", "HSE06 band edges of a bulk crystal in our DFT code (28 atoms): 24 s on 60 vCPUs (Intel Xeon).", "r²SCAN+rVV10 relaxation of a slab in our DFT code, 4 runs (344 atoms): 2,678 to 3,887 s each on 60 vCPUs (Intel Xeon).", "r²SCAN+rVV10 single point of a slab in our DFT code, 2 runs (344 atoms): 472 to 501 s each on 60 vCPUs (Intel Xeon).", "r²SCAN+rVV10 relaxation of a slab in our DFT code, 3 runs (120 to 224 atoms): 435 to 734 s each on 16 vCPUs (Intel Xeon).", "r²SCAN+rVV10 single point of a slab in our DFT code, 3 runs (120 to 224 atoms): 176 to 476 s each on 16 vCPUs (Intel Xeon)."]}